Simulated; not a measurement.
{"reaction": "VCl4 + (CH3)2NNH2 → V(CH3N(CH3)NH)Cl3 + HCl", "what": "Protolysis in the gas: the CH3N(CH3)NH of (CH3)2NNH2 takes the place of Cl on V, and that leaves with its H.", "about": "One reaction of two uncharged molecules in the gas. The first is a precursor for atomic layer or chemical vapour deposition, a fragment of one or the product of its earlier exchanges, and the other a co-reactant, etchant, by-product or radical that it may meet. Such reactions run where doses overlap, and are only analogues of those on a surface. The reaction was listed by rule, so the same pair may react faster in another way, and its molecules may never have been made. Each is taken as a monomer, though some, such as BH3 and many of Al's, dimerise. Formulas show which atoms are joined, and no multiple bonds.", "method": {"program": "PySCF 2.15.1, in Gaussian basis sets with density fitting. Elements beyond Kr have scalar-relativistic core potentials, and lighter ones no relativity.", "search": "The learned potential OrbMol-v2 searched each molecule's shapes, conformers and spins. It sought the path from random guesses with the bonds half made, and by drawing the free molecules together, and followed each saddle down on both sides. Isomers of one complex are taken to interconvert freely.", "structures": "The lowest few forms of each molecule and the lowest path's saddles were relaxed in ωB97X-D3(BJ), in def2-TZVP with def2-SVP on C and H. So were that path's intermediates, and the reactants' complex and the deepest one where the potential binds them by over 34 kJ/mol, in one whole spin. That functional also gave the harmonic vibrations (by finite differences), the dipoles, the Mayer bond orders and the Hirshfeld charges, whose free atoms are spherical, spin-restricted Hartree–Fock ones.", "energies": "Single points on those structures in def2-TZVPD, with no counterpoise correction. ωB97M-V is the main method, and each molecule has the spin that is lowest in it. Open shells are unrestricted, and so is a singlet saddle, pair's complex or molecule with a partly filled d shell, where ωB97X-D3(BJ) finds that lower. Those states were tested for stability only in that functional, from which the others start. The d⁰ molecules of Cr, Ru and Os were tested too, unless a doubt says otherwise, but are taken as open shells only where all four functionals prefer that by 8 kJ/mol or more, since exact exchange favours it. Other singlet molecules are restricted and untested. r²SCAN has no exact exchange, and usually puts barriers too low. Spin–orbit coupling is left out, but for the levels of free O, OH and halogen atoms, which are from separate first-order PBE0 runs in our DFT code.", "thermal_terms": "Ideal gases at 1 bar, of rigid rotors with unscaled harmonic vibrations, each in one conformer. The entropy of modes under about 100 cm⁻¹ is damped by Grimme's formula. All the methods share these terms.", "rates": "Transition-state theory from the free reactants over each saddle, with Eckart's tunnelling. That is in series with their meeting, as hard spheres 5 Å across, and with the products' parting, by detailed balance with such a meeting (or for a single product, with its falling apart at kT/h). They're forward rates, in the limit of high pressure, with any complex in a steady state. An error of 10 kJ/mol changes one eightfold at 300 °C. The shared entropies' error can be tenfold too, and isn't in the spread."}, "known_errors": ["Against measurements on small molecules, ωB97M-V missed three of our five marks. Its reaction enthalpies are off by 7 kJ/mol on average (8%) in 27 cases with no transition metal, which passed, and by 20 (24%) in 14 with one, which missed. Its 16 rates of abstraction are off threefold on average, which passed. Its 12 other rates are off twentyfold, and their changes between like cases by 106%, which missed. The worst are its only two of transition metals: Ti(NMe2)4 with NH3 is ten million times too slow, for no known reason, and Fe(CO)4 with H2, which changes spin, 20,000 times too fast. Its 20 activation energies are off by 7 kJ/mol (42%), which missed. In that order CCSD(T), which lacks that Ti case, is off by 6%, 16%, elevenfold, eightfold and 21%. Four more cases have no calculated rate. Nearly all the rates are of silanes and germanes, and none is of Mo, W, Ru, Rh or Ir, nor of an exchange between centres, a silylation, an addition to an oxo or a transfer of O.", "In 47 random cases with a rate, most of them small, a separate search from other random starts gave one over ten times higher in 1 (2%), by 300,000 times, and over ten times lower in 2.", "DFT refines only the potential's lowest saddle for a stage, unless that fails. "], "molecules": {"VCl4": {"spin": "doublet", "reacting_bonds": ["V–Cl 2.12 Å, order 1.20"], "charges_e": ["V +0.34"], "dipole_D": 0.0, "symmetry_number": 12}, "(CH3)2NNH2": {"spin": "singlet", "reacting_bonds": ["H–N 1.01 Å, order 0.99"], "dipole_D": 1.7, "symmetry_number": 1}, "V(CH3N(CH3)NH)Cl3": {"spin": "doublet", "reacting_bonds": ["V–N 1.86 Å, order 1.02; summed over that group's 2 donor atoms, 1.53"], "charges_e": ["V +0.32"], "dipole_D": 7.02, "symmetry_number": 1}, "HCl": {"spin": "singlet", "reacting_bonds": ["H–Cl 1.28 Å, order 0.99"], "dipole_D": 1.26, "symmetry_number": 1}}, "reaction_enthalpy_at_298_K_kJ_mol": {"ωB97M-V": -48.3, "PW6B95-D3(BJ)": -40.1, "PBE0-D3(BJ)": -39.7, "r²SCAN-D4": -34.3, "range": "14.0 kJ/mol, 34% of their mean size", "signs": "agree"}, "of_which_zero_point_kJ_mol": -10.1, "reaction_entropy_at_298_K_J_mol_K": -23.8, "ωB97M-V_reaction_free_energy_at_1_bar_kJ_mol": {"100 °C": -39.4, "200 °C": -37.1, "300 °C": -35.1, "400 °C": -33.2}, "paths": [{"whole_spin": "doublet", "tries": 128, "path": "The lowest found. A lower one may exist.", "stages": [{"saddle_between": "the reactants' complex and the products' complex, by descents in DFT", "imaginary_mode_cm-1": "876i", "enthalpy_over_the_free_reactants_at_298_K_kJ_mol": {"ωB97M-V": -22.3, "PW6B95-D3(BJ)": -21.8, "PBE0-D3(BJ)": -30.3, "r²SCAN-D4": -30.3, "range": "8.5 kJ/mol, 32% of their mean size", "signs": "agree"}, "of_which_zero_point_kJ_mol": -7.3, "entropy_at_298_K_J_mol_K": -179.3, "parting": ["V–Cl 2.98 Å, order 0.27", "H–N 1.30 Å, order 0.35"], "forming": ["V–N 1.96 Å, order 0.76; summed over that group's 2 donor atoms, 1.25", "H–Cl 1.52 Å, order 0.60"], "charge_on_the_first_reactants_atoms_e": -0.41, "spin_on_them": 1.03, "structure_Å": "V 0.00 0.00 0.00; Cl 0.04 -0.23 -2.15; Cl -0.78 -1.92 0.64; Cl 1.81 0.02 1.20; Cl 0.96 2.76 -0.61; C -2.25 1.90 -0.93; H -1.37 2.33 -1.42; H -2.83 1.32 -1.66; H -2.87 2.69 -0.49; N -1.82 0.97 0.13; C -2.97 0.34 0.80; H -3.65 1.13 1.17; H -3.49 -0.30 0.08; H -2.62 -0.29 1.63; N -0.84 1.46 1.00; H -1.06 1.37 1.99; H -0.06 2.33 0.44"}], "lowest_complexes_found": [{"what": "the reactants' complex", "enthalpy_over_the_free_reactants_at_298_K_kJ_mol": {"ωB97M-V": -76.9, "PW6B95-D3(BJ)": -76.6, "PBE0-D3(BJ)": -74.7, "r²SCAN-D4": -74.0, "range": "2.9 kJ/mol, 4% of their mean size", "signs": "agree"}, "entropy_at_298_K_J_mol_K": -182.1, "parting": ["V–Cl 2.17 Å, order 1.07", "H–N 1.02 Å, order 0.97"], "forming": ["V–N 2.28 Å, order 0.43; summed over that group's 2 donor atoms, 0.46", "H–Cl 2.54 Å, order 0.04"], "charge_on_the_first_reactants_atoms_e": -0.21, "spin_on_them": 1.0}]}], "rates": {"°C": [100, 200, 300, 400], "log10_rate_constant_cm3_per_molecule_and_s": {"ωB97M-V": [-12.7, -13.2, -13.4, -13.6], "PW6B95-D3(BJ)": [-12.8, -13.2, -13.5, -13.6], "PBE0-D3(BJ)": [-11.6, -12.3, -12.7, -13.0], "r²SCAN-D4": [-11.6, -12.3, -12.7, -13.0], "range": [1.2, 0.9, 0.8, 0.6]}, "ωB97M-V_log10_chance_per_collision": [-3.2, -3.7, -4.1, -4.2], "ωB97M-V_limited_at_300_°C_by": "a saddle", "ωB97M-V_tunnelling_factor_at_the_highest_saddle": [1.0, 1.0, 1.0, 1.0]}, "doubts": ["Some of these results are doubtful; see the notes after them."], "notes_on_the_results": {"doubts": ["Its highest saddle lies below the free reactants in electronic energy, where transition-state theory overstates the rate. No barrier was sought on the way into the complex before it."]}, "run_times": ["search over shapes, conformers and spins, with the learned potential OrbMol-v2, 4 runs (2 to 15 atoms): 10 to 64 s each on 4 vCPUs (AMD EPYC, Intel Xeon).", "ωB97X-D3(BJ) relaxations and vibrations, and single points in four functionals, in PySCF (5 atoms): 1,473 s on 16 vCPUs (AMD EPYC).", "ωB97X-D3(BJ) relaxations and vibrations, and single points in four functionals, in PySCF, 2 runs (2 to 12 atoms): 8 to 291 s each on 4 vCPUs (AMD EPYC).", "ωB97X-D3(BJ) relaxations and vibrations, and single points in four functionals, in PySCF (15 atoms): 3,271 s on 8 vCPUs (Intel Xeon).", "search for a reaction's path, with the learned potential OrbMol-v2, 2 runs (17 atoms): 243 to 381 s each on 16 vCPUs (AMD EPYC, Intel Xeon).", "ωB97X-D3(BJ) saddle search and vibrations, and single points in four functionals, in PySCF (17 atoms): 6,179 s on 16 vCPUs (AMD EPYC).", "ωB97X-D3(BJ) relaxation of a complex, its vibrations, and single points in four functionals, in PySCF (17 atoms): 2,468 s on 16 vCPUs (AMD EPYC)."]}